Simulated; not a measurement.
{"property": "migration barrier, by several methods", "host": "InP", "host_structure": "zinc-blende", "defect": "interstitial Pt", "charge": 0, "unpaired_electrons": 0, "definition": "The highest point of the lowest path that was found on which the guest can travel without end in at least one direction, counted from the defect's lowest form (a form is a relaxed local minimum), at a fixed charge and spin. As for diffusion in equilibrium, the path needn't pass through that form, though a guest that starts there has to get out of it first. The guest may take a host atom's site while that atom stays beside it (within 3.3 Å for the lowest form, unless the path has a lower one, and about 4.7 Å on the way, or 0.3 Å more in the larger cell). It leaves out the energy to form the defect, and any trapping at others. That path is r²SCAN's, for travel in all three dimensions. A rough first look in r²SCAN tried the charges +2, +1 and 0. This one was taken as the lowest of those over part of the gap. It needn't be the stable one at a given Fermi level.", "in_every_method": "The structures are r²SCAN's, in fixed supercells on the host's r²SCAN lattice, and the other methods' values are at those. A method shares the doubts of those that it builds on. There is no zero-point, thermal or spin–orbit term, and the two functionals have no added dispersion term. The values are for supercells with no spin polarisation, and a state with opposite moments on two parts of the defect can be lower.", "check_against_measurements": "The measured barriers were of guests and vacancies, mostly in silicon, all under 2.1 eV, and none of a halogen. RPA+ and CCSD(T) came no nearer than r²SCAN. The search can miss a lower form or path, which no later method would mend, and a measured barrier can include trapping or be along a harder direction.", "methods": [{"method": "r²SCAN", "program": "dft", "how": "Plane-wave PAW DFT, on the host's r²SCAN lattice, with the supercell fixed and all atoms free. Forms were relaxed from many starts and joined by climbing-image elastic bands, in r²SCAN at 420 eV, in 64 sites with 2×2×2 k-points. The search then went on from its low forms and hops in 216 sites with one mean-value k-point. In all it took 50 relaxations and 19 bands in r²SCAN. r²SCAN's barrier is from single points on the deciding structures, at 520 eV with 2×2×2 k-points. Those runs were made earlier, and aren't among the times below.", "known_error": "It missed 20 measured barriers in covalent semiconductors by 0.11 eV on average (at worst 0.75 too low).", "barrier_eV": 0.88}, {"method": "HSE06", "program": "dft", "how": "r²SCAN's value, plus the change from r²SCAN to HSE06 in self-consistent single points, in 64 sites at 520 eV with 2×2×2 k-points.", "known_error": "It missed 20 measured barriers in covalent semiconductors by 0.14 eV on average (at worst 0.76 too low).", "barrier_eV": 0.91}, {"method": "RPA+ on r²SCAN's orbitals", "program": "dft", "how": "r²SCAN's value, plus the change from r²SCAN to exact exchange with random-phase correlation and a local short-range correction, evaluated once on r²SCAN's orbitals. That is for the whole cell of 64 sites at 500 eV, without the cores' correlation, at the one k-point (½, ½, 0).", "known_error": "It missed 19 measured barriers in covalent semiconductors by 0.11 eV on average (at worst 0.78 too low). Another k-point moved its change by up to 0.24 eV in a test with a small gap, and by 0.03 or less in four others.", "barrier_eV": 0.85, "each_run_with_its_scf": ["20.2 minutes on 32 vCPUs, with 20 GiB", "18.8 minutes on 32 vCPUs, with 20 GiB"]}, {"method": "RPA+ on HSE06's orbitals", "program": "dft", "how": "HSE06's value, plus the change from HSE06 to exact exchange with random-phase correlation and a local short-range correction, evaluated once on HSE06's orbitals. That is for the whole cell of 64 sites at 500 eV, without the cores' correlation, at the one k-point (½, ½, 0).", "known_error": "It missed 20 measured barriers in covalent semiconductors by 0.11 eV on average (at worst 0.77 too low). Other k-points moved its change by up to 0.05 eV in five hops in Si and Ge.", "barrier_eV": 0.86, "each_run_with_its_scf": ["23.7 minutes on 32 vCPUs, with 28 GiB", "26.1 minutes on 32 vCPUs, with 28 GiB"]}, {"method": "CCSD(T) embedded in RPA+", "program": "dft", "how": "The value in RPA+ on HSE06's orbitals, plus the change when coupled cluster with singles, doubles and perturbative triples replaces it for 80 electrons on and around 1 Pt, 4 P and 3 In, in the same cell and at the same k-point. It keeps about 8 to 11 virtual natural orbitals for each occupied one, with an MP2 correction for more. The rest of the crystal stays in RPA+.", "known_error": "It missed 20 measured barriers in covalent semiconductors by 0.11 eV on average (at worst 0.73 too low). A larger region or more virtual orbitals moved it by up to 0.03 eV in five simple closed-shell hops.", "doubts": ["Some of these results are doubtful; see the notes after them."], "barrier_eV": 0.87, "each_run_with_its_scf_and_rpa": ["90.7 minutes on 60 vCPUs, with 57 GiB", "62.5 minutes on 60 vCPUs, with 57 GiB"], "notes_on_the_results": {"doubts": ["The region's orbitals weren't clearly set apart from the rest in both structures, so the two regions may not be alike."]}}], "warnings_in_those_runs": {"correlation_precision": "With these settings, the correlated method runs partly below double precision."}, "structures": {"about": "r²SCAN's places in the smaller cell, in Å, of the atoms near the change, at the minimum and then at the saddle, where like atoms are paired by nearness. The saddle needn't lie beside the minimum, so the arrows needn't show a single hop, and an atom's periodic image may be nearer to the guest than the place that is shown. A star marks CCSD(T)'s region.", "unit_cell_ang": [[5.907, 0.0, 0.0], [0.0, 5.907, 0.0], [0.0, 0.0, 5.907]], "supercell_ang": [[0.0, 0.0, 11.814], [11.814, 0.0, 0.0], [0.0, 11.814, 0.0]], "atoms": ["Pt* 0.00 0.00 0.00 → -1.25 -0.52 -0.48", "P* -0.85 -0.94 2.07 → -0.95 -0.82 1.96", "P* -0.85 2.08 -0.96 → -0.95 1.98 -0.85", "P* 2.14 -0.92 -0.95 → 2.20 -0.96 -0.97", "In* -2.51 0.58 0.56 → -2.73 0.97 0.91", "P* -3.86 -0.93 -0.96 → -3.75 -0.82 -0.85", "In* 0.65 -2.55 0.55 → 0.61 -2.38 0.45", "In* 0.65 0.57 -2.57 → 0.60 0.46 -2.39", "In -2.29 -2.36 -2.38 → -2.23 -2.37 -2.39"]}, "run_times": ["r²SCAN single point, in the DFT code, 2 runs (65 atoms): 27 to 29 s each on 16 vCPUs (AMD EPYC).", "HSE06 single point, in the DFT code, 2 runs (65 atoms): 179 to 182 s each on 16 vCPUs (AMD EPYC).", "RPA+ single point on r²SCAN's orbitals, in the DFT code, 2 runs (65 atoms): 1,130 to 1,215 s each on 32 vCPUs (AMD EPYC).", "RPA+ single point on HSE06's orbitals, in the DFT code, 2 runs (65 atoms): 1,422 to 1,566 s each on 32 vCPUs (AMD EPYC).", "CCSD(T) within RPA+ single point on HSE06's orbitals, in the DFT code, 2 runs (65 atoms): 3,749 to 5,443 s each on 60 vCPUs (AMD EPYC, Intel Xeon)."]}